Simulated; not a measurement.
{"series": "Ir clusters on Si(100)-(2×1), with one F on each dimer atom", "what_changes": "the number of atoms", "about": "These values are gathered from the members' own records, and the series may have further members that aren't given here. A pair of members is compared in the methods that have both. The methods disagree on it if two put it in opposite orders, each by more than any stated margin, and it's otherwise too close to tell if one is within that margin. Signs are counted likewise. A percentage is null where the mean size is within the margin. Agreement between methods doesn't show that they're right.", "quantities": [{"quantity": "energy per atom over the bulk metal, in eV", "methods_and_checks": ["Slab DFT in our DFT code, on the lowest flat and heaped clusters that a search with learned potentials and DFT found. Each semilocal method relaxed those, and any hybrid's or VASP's values are single points. A positive binding is a gain. One that breaks or much stretches a bond of the slab counts as reacted, and is used only where no other was found, or where most clusters react. A cluster is heaped if an atom sits on top of others, or stands over 1.2 Å above one and clearly further from the slab, so an upright one counts. Any other is called flat, and can be tilted, puckered or even three-dimensional. Either may be a saddle. This method missed our own marks against measurements. In r²SCAN+rVV10, dimers' binding on metals had a median error of 47% (0.09 eV; always guessing the measured median gives 34%), too strong in 6 of 14, with the right sign in 10 of 11 changes over 0.1 eV. Lone atoms' binding, nearly all on metals, had a median error of 26% (0.53 eV; always guessing the measured median gives 15%), too strong in 21 of 26, with the right sign in 48 of 62 changes over 0.1 eV. Whether the flat cluster of six is the lower gave the observed wetting in 50 of 59 pairs, and wrongly said 'wets' in 9 and 'does not wet' in 0, while guessing that metals alone are wetted gets 50. No nitride, silica or passivated face was among these. The search can miss a form's lowest cluster, and the slab, its mesh or a sheet's cell can be too small. A search of twice the effort from another seed, on 25 random pairs whose surface mostly stays intact, ended over 0.1 eV lower for 8 of 129 structures and as much higher for 1 (by at most 1.2 eV, or 11% of that one's binding against free atoms). It found 6 forms that the first hadn't, and missed 3. With a denser mesh (and a metal one layer thicker) or a wider sheet, the binding per atom of 12 clusters of four against free atoms moved by at most 0.09 eV (2%). Heaped less flat moved by at most 0.11 eV (10% of its mean size), but for one case whose new search missed the lowest heap, by 2.0 eV."], "members": [{"member": "2 atoms", "note": "The cluster that the energies use lies wholly beneath the slab's top layer, so they say nothing of how the metal binds to this surface or wets it. The surface reacts, and a lower structure may well have been missed.", "r²SCAN+rVV10": 1.28, "PBEsol": 1.07, "rev-vdW-DF2": 1.35}, {"member": "3 atoms", "note": "The surface reacts, and a lower structure may well have been missed.", "r²SCAN+rVV10": 0.47, "PBEsol": 0.33, "rev-vdW-DF2": 0.45}], "agreement": {"margin": 0.04, "all methods": {"on_each_member's_sign": {"agree": 2, "disagree": 0}, "on_each_pair's_order": {"agree": 1, "disagree": 0}}, "PBEsol against r²SCAN+rVV10": {"on_each_member's_sign": {"agree": 2, "disagree": 0}, "on_each_pair's_order": {"agree": 1, "disagree": 0}, "mean_difference": -0.175, "mean_absolute_difference_as_percent_of_the_mean_size": 20.0, "mean_absolute_difference_in_changes_between_members_as_percent_of_their_mean_size": 8.6}, "rev-vdW-DF2 against r²SCAN+rVV10": {"on_each_member's_sign": {"agree": 2, "disagree": 0}, "on_each_pair's_order": {"agree": 1, "disagree": 0}, "mean_difference": 0.025, "mean_absolute_difference_as_percent_of_the_mean_size": 5.1, "mean_absolute_difference_in_changes_between_members_as_percent_of_their_mean_size": 11.1}}}]}